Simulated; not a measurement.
{"property": "local vibrational modes of a defect", "host": "monoclinic ZrO₂", "formula": "ZrO2", "defect": "an interstitial F paired with an interstitial H", "symbol": "F_i–H_i", "charge": "+1", "space_group_of_the_host": "P2_1/c", "series": ["Local modes of an interstitial H paired with another defect, in monoclinic ZrO₂", "Local modes of F_i–H_i in monoclinic ZrO₂, by charge", "Local modes of F_i–H_i(+1) across hosts"], "method": "Every value is calculated by DFT, and not measured, in the plane-wave PAW program VASP 6.6.1, and is in the meta-GGA r²SCAN unless it's under another method's name. The cell has 72 sites, on the lattice of r²SCAN in our DFT code, with one mean-value k-point, a cutoff of 500 eV and the PAW files F_GW_new, H_GW, O_GW_new and Zr_sv_GW. Its charge has a uniform background, and its forces no correction for that. Each run began with a rough one in PBEsol, from neutral atoms, whose mismatch in charge can set off a BRMIX warning there. The form and spin that it starts from were the lowest at this charge in HSE06, in a search of many sites, shapes and spins in our DFT code, on an earlier build, in which this charge is stable for some Fermi levels. That leaves out states whose carrier spreads into the host's bands. Such a search misses a lower form in about 4% of cases. r²SCAN relaxed that start, and moved each light atom (H#1 and F#2) by ±0.02 Å along three axes. The other force constants began as the perfect supercell's in r²SCAN, with guessed springs for new bonds. Those that a local mode needs were then calculated, by further moves along it, until at least 95% of it lay along calculated moves. That analysis is by our own code. To compare methods, the screened hybrid HSE06 and the GGAs PBEsol and RPBE were each set to relax the defect in that cell, and to move it there along the highest of those modes, up to three (only the highest of a degenerate set), allowing for a small change in their shape. All keep that one lattice. Each method's own would change its values. A stretch's anharmonic levels solve Schrödinger's equation on r²SCAN's curve along that mode alone. That leaves out its coupling to bends, rotation and the neighbours' own motion, which matters most for H between two atoms or in a strong hydrogen bond. There is no dispersion term, spin–orbit coupling, temperature or zero-point expansion of the lattice.", "lab_check": "For modes of H, r²SCAN passed a check against 43 measured lines, mostly stretches, in Si, Ge, III–V and II–VI compounds and oxides. Taking the anharmonic fundamental where one is given, it was 3.3% off on average and 12% at worst, and its changes between defects in one host were 15% off, with the right sign in all 61 that were over 3%. Ten of those stretches have only a harmonic value, which was 5% too high on average. With the same anharmonic shifts, HSE06 was about 4% off (mostly too high), PBEsol 6% (mostly too low) and RPBE 3%. For modes of heavier atoms, r²SCAN passed a check against 45 measured lines in semiconductors, with none in an oxide. It found no mode for one. Its harmonic values of the rest were 2.0% off on average and 9% at worst, and its changes between defects in one host were 8% off, with the right sign in 269 of the 270 that were over 3%. HSE06 was about 2% off, and PBEsol and RPBE 3 to 4% too low. Over both H and heavier atoms, 45 isotope shifts were 4.6% off. Most of the measured lines were read in abstracts, reviews and tables, and no mode in a gap of the host's bands was among them.", "known_error": "In 95 defects in oxides, nitrides and other crystals with wide gaps, a cell of about twice this size changed local modes by 0.5% on average and 2.6% at most, but for one that relaxed otherwise. A 2×2×2 k-mesh changed those of about 120 defects by 0.2% on average and 3% at most. Harder PAW files at 950 eV changed 115 defects' modes by 0.5% on average and 7% at most. Moving every atom changed three defects' by at most 0.2%. A mode near a band's edge can count as local in one cell and not in another, and one can be missed if it's weakly localised, above all in a gap, or if it lies mostly on a displaced neighbour. Under 1,000 cm⁻¹ HSE06's values, which come from its forces, are now and then rough. ", "definitions": "A local mode here lies outside the perfect crystal's phonon bands (over 1% above their top, or in a gap and 2.5% clear of them), and has at least 30% of its kinetic energy on the light atoms and their neighbours. The defect's other atoms may have modes of their own, which are given apart, and only where they were calculated and lie over 2% above the bands. The point group is that of the atoms within about 3 Å of the defect, to 0.05 Å. Modes that it makes degenerate are given as one, at their mean, since the cell's shape and its k-points can split them, and can lower the point group too. Wavenumbers are harmonic unless they're called anharmonic, and are for each element's commonest isotope. Whether a mode shows in infrared absorption or Raman scattering isn't calculated. A light atom's force constants and own wavenumbers are with every other atom held, along its three principal axes, and aren't lines of a spectrum. Its quartiles are those of the wavenumbers among which its kinetic energy along that axis is shared once all atoms move. Inside the host's bands these are rough, since they rest mostly on the perfect crystal's force constants, and are no sharp lines. A small v is a vacancy.", "structure_in_r²SCAN": {"shape": "One H lies between the sites, with 1 O at 0.97 Å. One F lies between the sites, with 6 O at 2.16 to 2.65 Å and 3 Zr at 2.25 to 2.47 Å. Those two atoms are 3.27 Å apart.", "point_group": "C1", "atoms_Å": {"H#1": "0.000 0.000 0.000", "F#2": "-0.502 2.435 2.126", "O#3": "-0.282 0.779 0.508", "O#4": "-1.191 1.542 3.965", "Zr#5": "0.296 0.426 2.746", "Zr#6": "0.715 2.705 0.159", "Zr#7": "-2.350 -0.018 0.558", "Zr#8": "-2.614 3.089 3.222", "O#9": "-1.541 4.710 2.549", "O#10": "1.875 1.570 1.760", "O#11": "-1.040 3.716 -0.123", "O#12": "1.412 4.168 1.549", "O#13": "-1.064 -1.524 -0.146", "O#14": "-1.388 1.218 6.176"}, "largest_force_left_eV/Å": 0.009}, "electrons_in_r²SCAN": {"net_spin_μB": 1, "moments_in_the_atoms'_spheres_μB": {"F#2": 0.08, "O#4": 0.6, "O#14": 0.22}, "least_gap_within_one_spin_at_the_k_point_eV": 1.38, "energies_of_other_net_spins_above_it_unrelaxed_eV": {"3 μB": 4.38}}, "top_of_the_host's_phonon_bands_in_r²SCAN": "806 cm⁻¹, from the force constants of a perfect cell of 144 sites. Those lack the long-range field of the longest longitudinal optical waves, which may lie higher, or in a gap. Without that field a gap among the optical bands can also close, and a mode in it then isn't listed.", "local_modes": [{"r²SCAN_wavenumber_cm⁻¹": 3581, "degeneracy": 1, "lies": "344% above the host's phonon bands", "motion": "It mainly stretches O#3–H#1.", "shares_of_its_kinetic_energy": {"H#1": 0.94, "O#3": 0.06}, "moves_for_a_longest_of_1": {"H#1": "0.33 -0.78 -0.53", "O#3": "-0.02 0.05 0.03"}, "changes_of_bonds_with_those_moves": {"H#1–O#3": 1.06, "H#1–Zr#7": 0.44}, "isotopes_in_r²SCAN": [{"change": "D in place of H at H#1", "wavenumber_cm⁻¹": 2604, "shift_cm⁻¹": -976.6, "ratio_of_H's_to_D's": 1.375}, {"change": "¹⁸O in place of ¹⁶O at O#3", "wavenumber_cm⁻¹": 3569, "shift_cm⁻¹": -11.2}], "anharmonic_in_r²SCAN": {"fundamental_cm⁻¹": 3388, "change_from_the_harmonic_%": -5.4, "first_overtone_cm⁻¹": 6575, "fundamental_with_D_cm⁻¹": 2504, "ratio_of_H's_to_D's": 1.353, "change_in_O#3–H#1_in_Å_and_energy_in_eV": ["-0.253 2.929", "-0.127 0.498", "0.000 0.000", "0.127 0.267", "0.253 0.808", "0.380 1.391", "0.507 1.917"], "notes": ["Of the terms that are left out, the neighbours' giving way to its mean pull would by itself lower it by roughly 2%."]}, "by_method_cm⁻¹": {"r²SCAN": 3581, "HSE06": 3640, "PBEsol": 3346, "RPBE": 3521}, "methods'_range_as_%_of_their_mean": 8.3}, {"r²SCAN_wavenumber_cm⁻¹": 896, "degeneracy": 1, "lies": "11% above the host's phonon bands", "motion": "H#1 moves across its bond to O#3: a bend, or wag.", "shares_of_its_kinetic_energy": {"H#1": 0.83, "O#3": 0.09}, "moves_for_a_longest_of_1": {"H#1": "0.64 0.57 -0.51", "O#3": "-0.04 -0.07 0.02"}, "changes_of_bonds_with_those_moves": {"H#1–Zr#7": 0.75}, "isotopes_in_r²SCAN": [{"change": "D in place of H at H#1", "no_value": "It then mixes with other modes, or no longer counts as local."}, {"change": "¹⁸O in place of ¹⁶O at O#3", "wavenumber_cm⁻¹": 892, "shift_cm⁻¹": -4.4}], "by_method_cm⁻¹": {"r²SCAN": 896, "HSE06": 925, "PBEsol": 876, "RPBE": 864}, "methods'_range_as_%_of_their_mean": 6.9}], "light_atoms_in_r²SCAN": [{"atom": "H#1", "neighbours_Å": {"O#3": 0.971, "Zr#7": 2.415}, "angle_between_them_°": 67, "nearest_N_O_or_F_that_it_faces": "O#13, at 1.86 Å from it and 2.52 Å from O#3, with an angle of 122° at the H", "principal_axes": [{"axis": "-0.33 0.78 0.53", "force_constant_eV/Å²": 44.9, "own_wavenumber_cm⁻¹": 3480, "quartiles_cm⁻¹": [3580, 3580, 3580]}, {"axis": "-0.63 -0.60 0.49", "force_constant_eV/Å²": 2.67, "own_wavenumber_cm⁻¹": 848, "quartiles_cm⁻¹": [900, 900, 900]}, {"axis": "0.70 -0.17 0.69", "force_constant_eV/Å²": 2.19, "own_wavenumber_cm⁻¹": 768, "quartiles_cm⁻¹": [810, 810, 810]}], "harmonic_zero_point_energy_saved_by_D_meV": 90}, {"atom": "F#2", "neighbours_Å": {"O#4": 2.157, "Zr#5": 2.248, "O#3": 2.326, "Zr#6": 2.329, "Zr#8": 2.467, "O#9": 2.537, "O#10": 2.556, "O#11": 2.644, "O#12": 2.647}, "principal_axes": [{"axis": "0.28 -0.96 -0.02", "force_constant_eV/Å²": 9.81, "own_wavenumber_cm⁻¹": 375, "quartiles_cm⁻¹": [250, 360, 440]}, {"axis": "-0.40 -0.13 0.91", "force_constant_eV/Å²": 8.95, "own_wavenumber_cm⁻¹": 358, "quartiles_cm⁻¹": [190, 330, 440]}, {"axis": "0.87 0.25 0.42", "force_constant_eV/Å²": 3.52, "own_wavenumber_cm⁻¹": 224, "quartiles_cm⁻¹": [160, 160, 210]}]}], "bonds_by_method_Å": {"H#1–O#3": {"r²SCAN": 0.971, "HSE06": 0.969, "PBEsol": 0.991, "RPBE": 0.976}, "H#1···O#13": {"r²SCAN": 1.864, "HSE06": 1.842, "PBEsol": 1.797, "RPBE": 1.893}, "F#2–O#4": {"r²SCAN": 2.157, "HSE06": 2.115, "PBEsol": 2.185, "RPBE": 2.202}}, "host_crystal": {"primitive_cell_Å": ["5.1534 0.0000 -0.0098", "0.0000 5.2249 0.0000", "-0.8617 0.0000 5.2606"], "supercell_matrices": {"72 sites": [[-1, 1, 1], [-1, -1, 1], [1, 0, 2]]}}, "run_times": ["r²SCAN relaxation, force constants and local modes, in VASP, in the small cell (74 atoms): 6,435 s on 16 vCPUs (AMD EPYC).", "HSE06 relaxation and displacements, in VASP, in the small cell (74 atoms): 9,305 s on 32 vCPUs (AMD EPYC).", "PBEsol relaxation and displacements, in VASP, in the small cell (74 atoms): 808 s on 16 vCPUs (AMD EPYC).", "RPBE relaxation and displacements, in VASP, in the small cell (74 atoms): 2,098 s on 16 vCPUs (AMD EPYC).", "r²SCAN single point at another spin, in VASP, in the small cell (74 atoms): 296 s on 16 vCPUs (AMD EPYC)."]}